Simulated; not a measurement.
{"series": "Diffusion of F along grain boundaries of Ru (hcp)", "what_changes": "the boundary", "about": "These values are gathered from the members' own records, and the series may have further members that aren't given here. A pair of members is compared in the methods that have both. The methods disagree on it if two put it in opposite orders, each by more than any stated margin, and it's otherwise too close to tell if one is within that margin. Signs are counted likewise. A percentage is null where the mean size is within the margin. Agreement between methods doesn't show that they're right.", "quantities": [{"quantity": "activation energy in the easiest direction, in eV", "methods_and_checks": ["r²SCAN forms and saddles in the DFT code, from a learned potential's search, with the other methods as single points on those structures, scaled to their own lattices. They're at 0 K, with one defect in a small periodic cell. Each activation energy counts from the lowest state in its own cell, so a boundary that binds the mover can have a higher one than the crystal and still carry more. H, B, C, N and O were made to travel only as interstitials. This sort missed its lab check, of activation energies in metals. Differences between guests in one metal were off by 0.41 eV, or 148% of their measured size. Differences between metals' self-diffusion were off by 0.50 eV, or 54% of their measured size. Most guests' measurements are of the triple product, which includes segregation, and were compared with the route's top over the guest in the perfect crystal. The median of three of our higher-energy boundaries stood for a polycrystal. Each was taken in its easiest direction, though a real polycrystal needs the harder ones too."], "members": [{"member": "Σ13 (31-40)[0001] symmetric tilt boundary", "r²SCAN": 1.28, "PBEsol": 1.28, "RPBE": 1.25}, {"member": "(10-11)[1-210] symmetric tilt boundary", "r²SCAN": 1.23, "PBEsol": 1.23, "RPBE": 1.27}, {"member": "(11-22)[1-100] symmetric tilt boundary", "r²SCAN": 1.75, "PBEsol": 1.79, "RPBE": 1.75}, {"member": "(10-13)[1-210] symmetric tilt boundary", "r²SCAN": 1.41, "PBEsol": 1.32, "RPBE": 1.4}, {"member": "(10-12)[1-210] symmetric tilt boundary", "r²SCAN": 1.01, "PBEsol": 1.04, "RPBE": 1.0}, {"member": "(11-21)[1-100] symmetric tilt boundary", "r²SCAN": 2.2, "PBEsol": 2.25, "RPBE": 2.15}, {"member": "(20-21)[1-210] symmetric tilt boundary", "r²SCAN": 2.01, "PBEsol": 1.94, "RPBE": 1.97}, {"member": "Σ7 (0001) twist boundary", "r²SCAN": 2.25, "PBEsol": 2.26, "RPBE": 2.23}, {"member": "Σ7 (21-30)[0001] symmetric tilt boundary", "r²SCAN": 0.75, "PBEsol": 0.79, "RPBE": 0.76}, {"member": "(11-23)[1-100] symmetric tilt boundary", "r²SCAN": 1.06, "PBEsol": 0.98, "RPBE": 1.04}, {"member": "(21-31) twin boundary", "r²SCAN": 0.7, "PBEsol": 0.66, "RPBE": 0.71}, {"member": "(11-24)[1-100] symmetric tilt boundary", "r²SCAN": 1.3, "PBEsol": 1.34, "RPBE": 1.21}], "agreement": {"margin": 0.05, "all methods": {"on_each_member's_sign": {"agree": 12, "disagree": 0}, "on_each_pair's_order": {"agree": 58, "disagree": 1, "too_close_to_tell": 7}}, "PBEsol against r²SCAN": {"on_each_member's_sign": {"agree": 12, "disagree": 0}, "on_each_pair's_order": {"agree": 59, "disagree": 0, "too_close_to_tell": 7}, "mean_difference": -0.00583, "mean_absolute_difference_as_percent_of_the_mean_size": 2.9, "mean_absolute_difference_in_changes_between_members_as_percent_of_their_mean_size": 9.5}, "RPBE against r²SCAN": {"on_each_member's_sign": {"agree": 12, "disagree": 0}, "on_each_pair's_order": {"agree": 60, "disagree": 1, "too_close_to_tell": 5}, "mean_difference": -0.0175, "mean_absolute_difference_as_percent_of_the_mean_size": 1.9, "mean_absolute_difference_in_changes_between_members_as_percent_of_their_mean_size": 6.1}}}, {"quantity": "segregation energy of the lowest state, in eV (negative where it's bound)", "methods_and_checks": ["r²SCAN forms and saddles in the DFT code, from a learned potential's search, with the other methods as single points on those structures, scaled to their own lattices. They're at 0 K, with one defect in a small periodic cell. Each activation energy counts from the lowest state in its own cell, so a boundary that binds the mover can have a higher one than the crystal and still carry more. H, B, C, N and O were made to travel only as interstitials. This sort missed its lab check, of activation energies in metals. Differences between guests in one metal were off by 0.41 eV, or 148% of their measured size. Differences between metals' self-diffusion were off by 0.50 eV, or 54% of their measured size. Most guests' measurements are of the triple product, which includes segregation, and were compared with the route's top over the guest in the perfect crystal. The median of three of our higher-energy boundaries stood for a polycrystal. Each was taken in its easiest direction, though a real polycrystal needs the harder ones too."], "members": [{"member": "Σ13 (31-40)[0001] symmetric tilt boundary", "r²SCAN": -1.95, "PBEsol": -1.94, "RPBE": -1.8}, {"member": "(10-11)[1-210] symmetric tilt boundary", "r²SCAN": -0.73, "PBEsol": -0.73, "RPBE": -0.7}, {"member": "(11-22)[1-100] symmetric tilt boundary", "r²SCAN": -0.98, "PBEsol": -0.99, "RPBE": -0.92}, {"member": "(10-13)[1-210] symmetric tilt boundary", "r²SCAN": -1.56, "PBEsol": -1.54, "RPBE": -1.46}, {"member": "(10-12)[1-210] symmetric tilt boundary", "r²SCAN": -1.14, "PBEsol": -1.17, "RPBE": -1.03}, {"member": "(11-21)[1-100] symmetric tilt boundary", "r²SCAN": -1.14, "PBEsol": -1.16, "RPBE": -1.06}, {"member": "(20-21)[1-210] symmetric tilt boundary", "r²SCAN": -1.66, "PBEsol": -1.66, "RPBE": -1.53}, {"member": "Σ7 (0001) twist boundary", "r²SCAN": -1.6, "PBEsol": -1.56, "RPBE": -1.5}, {"member": "Σ7 (21-30)[0001] symmetric tilt boundary", "r²SCAN": -2.14, "PBEsol": -2.23, "RPBE": -2.0}, {"member": "(11-23)[1-100] symmetric tilt boundary", "r²SCAN": -2.09, "PBEsol": -2.08, "RPBE": -1.96}, {"member": "(21-31) twin boundary", "r²SCAN": -2.18, "PBEsol": -2.24, "RPBE": -2.03}, {"member": "(11-24)[1-100] symmetric tilt boundary", "r²SCAN": -1.87, "PBEsol": -1.96, "RPBE": -1.76}], "agreement": {"margin": 0.05, "all methods": {"on_each_member's_sign": {"agree": 12, "disagree": 0}, "on_each_pair's_order": {"agree": 60, "disagree": 0, "too_close_to_tell": 6}}, "PBEsol against r²SCAN": {"on_each_member's_sign": {"agree": 12, "disagree": 0}, "on_each_pair's_order": {"agree": 61, "disagree": 0, "too_close_to_tell": 5}, "mean_difference": -0.0183, "mean_absolute_difference_as_percent_of_the_mean_size": 2.0, "mean_absolute_difference_in_changes_between_members_as_percent_of_their_mean_size": 8.4}, "RPBE against r²SCAN": {"on_each_member's_sign": {"agree": 12, "disagree": 0}, "on_each_pair's_order": {"agree": 60, "disagree": 0, "too_close_to_tell": 6}, "mean_difference": 0.107, "mean_absolute_difference_as_percent_of_the_mean_size": 6.8, "mean_absolute_difference_in_changes_between_members_as_percent_of_their_mean_size": 7.3}}}, {"quantity": "activation energy in the easiest direction less the perfect crystal's, in eV", "methods_and_checks": ["r²SCAN forms and saddles in the DFT code, from a learned potential's search, with the other methods as single points on those structures, scaled to their own lattices. They're at 0 K, with one defect in a small periodic cell. Each activation energy counts from the lowest state in its own cell, so a boundary that binds the mover can have a higher one than the crystal and still carry more. H, B, C, N and O were made to travel only as interstitials. This sort missed its lab check, of activation energies in metals. Differences between guests in one metal were off by 0.41 eV, or 148% of their measured size. Differences between metals' self-diffusion were off by 0.50 eV, or 54% of their measured size. Most guests' measurements are of the triple product, which includes segregation, and were compared with the route's top over the guest in the perfect crystal. The median of three of our higher-energy boundaries stood for a polycrystal. Each was taken in its easiest direction, though a real polycrystal needs the harder ones too."], "members": [{"member": "Σ13 (31-40)[0001] symmetric tilt boundary", "r²SCAN": -0.66, "PBEsol": -0.64, "RPBE": -0.7}, {"member": "(10-11)[1-210] symmetric tilt boundary", "r²SCAN": -0.71, "PBEsol": -0.7, "RPBE": -0.68}, {"member": "(11-22)[1-100] symmetric tilt boundary", "r²SCAN": -0.19, "PBEsol": -0.13, "RPBE": -0.2}, {"member": "(10-13)[1-210] symmetric tilt boundary", "r²SCAN": -0.53, "PBEsol": -0.61, "RPBE": -0.54}, {"member": "(10-12)[1-210] symmetric tilt boundary", "r²SCAN": -0.92, "PBEsol": -0.88, "RPBE": -0.95}, {"member": "(11-21)[1-100] symmetric tilt boundary", "r²SCAN": 0.26, "PBEsol": 0.32, "RPBE": 0.21}, {"member": "(20-21)[1-210] symmetric tilt boundary", "r²SCAN": 0.08, "PBEsol": 0.01, "RPBE": 0.02}, {"member": "Σ7 (0001) twist boundary", "r²SCAN": 0.32, "PBEsol": 0.34, "RPBE": 0.28}, {"member": "Σ7 (21-30)[0001] symmetric tilt boundary", "r²SCAN": -1.19, "PBEsol": -1.13, "RPBE": -1.19}, {"member": "(11-23)[1-100] symmetric tilt boundary", "r²SCAN": -0.87, "PBEsol": -0.94, "RPBE": -0.91}, {"member": "(21-31) twin boundary", "r²SCAN": -1.24, "PBEsol": -1.27, "RPBE": -1.24}, {"member": "(11-24)[1-100] symmetric tilt boundary", "r²SCAN": -0.64, "PBEsol": -0.58, "RPBE": -0.74}], "agreement": {"margin": 0.05, "all methods": {"on_each_member's_sign": {"agree": 11, "disagree": 0, "too_close_to_tell": 1}, "on_each_pair's_order": {"agree": 58, "disagree": 1, "too_close_to_tell": 7}}, "PBEsol against r²SCAN": {"on_each_member's_sign": {"agree": 11, "disagree": 0, "too_close_to_tell": 1}, "on_each_pair's_order": {"agree": 59, "disagree": 0, "too_close_to_tell": 7}, "mean_difference": 0.00667, "mean_absolute_difference_as_percent_of_the_mean_size": 7.6, "mean_absolute_difference_in_changes_between_members_as_percent_of_their_mean_size": 10.1}, "RPBE against r²SCAN": {"on_each_member's_sign": {"agree": 11, "disagree": 0, "too_close_to_tell": 1}, "on_each_pair's_order": {"agree": 61, "disagree": 1, "too_close_to_tell": 4}, "mean_difference": -0.0292, "mean_absolute_difference_as_percent_of_the_mean_size": 5.4, "mean_absolute_difference_in_changes_between_members_as_percent_of_their_mean_size": 6.2}}}, {"quantity": "activation energy of that mover's dilute flux in the easiest direction less the perfect crystal's, in eV (with the segregation energy counted)", "methods_and_checks": ["r²SCAN forms and saddles in the DFT code, from a learned potential's search, with the other methods as single points on those structures, scaled to their own lattices. They're at 0 K, with one defect in a small periodic cell. Each activation energy counts from the lowest state in its own cell, so a boundary that binds the mover can have a higher one than the crystal and still carry more. H, B, C, N and O were made to travel only as interstitials. This sort missed its lab check, of activation energies in metals. Differences between guests in one metal were off by 0.41 eV, or 148% of their measured size. Differences between metals' self-diffusion were off by 0.50 eV, or 54% of their measured size. Most guests' measurements are of the triple product, which includes segregation, and were compared with the route's top over the guest in the perfect crystal. The median of three of our higher-energy boundaries stood for a polycrystal. Each was taken in its easiest direction, though a real polycrystal needs the harder ones too."], "members": [{"member": "Σ13 (31-40)[0001] symmetric tilt boundary", "r²SCAN": -2.61, "PBEsol": -2.58, "RPBE": -2.5}, {"member": "(10-11)[1-210] symmetric tilt boundary", "r²SCAN": -1.44, "PBEsol": -1.42, "RPBE": -1.38}, {"member": "(11-22)[1-100] symmetric tilt boundary", "r²SCAN": -1.17, "PBEsol": -1.12, "RPBE": -1.12}, {"member": "(10-13)[1-210] symmetric tilt boundary", "r²SCAN": -2.09, "PBEsol": -2.15, "RPBE": -2.0}, {"member": "(10-12)[1-210] symmetric tilt boundary", "r²SCAN": -2.06, "PBEsol": -2.06, "RPBE": -1.98}, {"member": "(11-21)[1-100] symmetric tilt boundary", "r²SCAN": -0.88, "PBEsol": -0.84, "RPBE": -0.85}, {"member": "(20-21)[1-210] symmetric tilt boundary", "r²SCAN": -1.58, "PBEsol": -1.65, "RPBE": -1.51}, {"member": "Σ7 (0001) twist boundary", "r²SCAN": -1.29, "PBEsol": -1.22, "RPBE": -1.22}, {"member": "Σ7 (21-30)[0001] symmetric tilt boundary", "r²SCAN": -3.33, "PBEsol": -3.36, "RPBE": -3.19}, {"member": "(11-23)[1-100] symmetric tilt boundary", "r²SCAN": -2.96, "PBEsol": -3.02, "RPBE": -2.86}, {"member": "(21-31) twin boundary", "r²SCAN": -3.41, "PBEsol": -3.51, "RPBE": -3.27}, {"member": "(11-24)[1-100] symmetric tilt boundary", "r²SCAN": -2.51, "PBEsol": -2.55, "RPBE": -2.5}], "agreement": {"margin": 0.05, "all methods": {"on_each_member's_sign": {"agree": 12, "disagree": 0}, "on_each_pair's_order": {"agree": 64, "disagree": 0, "too_close_to_tell": 2}}, "PBEsol against r²SCAN": {"on_each_member's_sign": {"agree": 12, "disagree": 0}, "on_each_pair's_order": {"agree": 64, "disagree": 0, "too_close_to_tell": 2}, "mean_difference": -0.0125, "mean_absolute_difference_as_percent_of_the_mean_size": 2.3, "mean_absolute_difference_in_changes_between_members_as_percent_of_their_mean_size": 6.4}, "RPBE against r²SCAN": {"on_each_member's_sign": {"agree": 12, "disagree": 0}, "on_each_pair's_order": {"agree": 64, "disagree": 0, "too_close_to_tell": 2}, "mean_difference": 0.0792, "mean_absolute_difference_as_percent_of_the_mean_size": 3.8, "mean_absolute_difference_in_changes_between_members_as_percent_of_their_mean_size": 4.6}}}]}